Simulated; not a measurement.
{"property": "how strain changes a point defect's energies", "host": "4H-SiC", "formula": "SiC", "defect": "P on a site of C paired with Ti on a site of Si", "symbol": "P_C–Ti_Si", "method": "Plane-wave PAW DFT, in a supercell of 400 sites with one k-point at Γ, Gaussian smearing of 0.01 eV and no symmetry, at 0 K and without vibrations, dispersion or spin–orbit coupling. Each charge starts from its own lowest site, structure and spin, which a search of many sites, rebonded shapes and random moves had found in r²SCAN and HSE06, without strain and with an older build. HSE06 relaxed the atoms to 0.005 eV/Å without strain, and to 0.01 at each strain of the series. DD-r²SCAN and r²SCAN each moved the atoms again, without strain. Each method has its own lattice and elastic constants, and its cutoff's middle is 390 eV in HSE06, 450 eV in DD-r²SCAN and 450 eV in r²SCAN. DD-r²SCAN is a dielectric-dependent global hybrid on r²SCAN, whose 15.1% of exact exchange is the inverse of r²SCAN's optical permittivity. G₀W₀ gives only the slope of the host's gap, on r²SCAN's orbitals and lattice and among 6×6×2 k-points. Each relaxed cell was searched for lower electronic states, with an open shell's net spin held. A strained one starts from the unstrained structure and magnetic order, so another form may come lower under strain. Dipoles come from the stress less the perfect supercell's, averaged over the defect's own symmetry. Charged formation energies have Kumagai and Oba's correction, with r²SCAN's static permittivity and its slope in the strain. Their dipoles take the band edge's own slope, in place of the program's estimated offset.", "known_error": "Against measurements, and as a share of their mean size, HSE06 missed the volumes of 12 dopants in Si, Ge, GaAs and diamond by 20% on average, the pressure shifts of 16 levels in Si, Ge, GaAs and InP by 19%, and the traceless dipoles of 6 defects in Si and diamond by 26%, with every clear sign right. Most of those levels' shifts are largely the band's own. No other host was checked, and so no oxide or nitride.", "definitions": "Strain and stress are positive in tension. The conventional cell's a lies along x and its b in the plane of x and y, and tensors are listed as xx, yy, zz, yz, xz and xy. The elastic dipole is minus the formation energy's slope in the strain, with the atoms' chemical potentials fixed. The relaxation volume is that energy's slope in the pressure, where 1 Å³ is 6.24 meV/GPa. It's the crystal's change of volume at a fixed number of sites. An atom's listed neighbours are only its nearest, and may leave out bonds that are over about a tenth longer. A charged defect's values depend on where its electrons go, and have the Fermi level tied to the valence band's top unless they name the conduction band. Where a strain splits either edge, dipoles and slopes take its mean, while the series takes the highest valence state and the lowest conduction one. Under biaxial strain the crystal is a film on the named plane with a free face, and under uniaxial stress a bar along the named direction with free sides, both by linear elasticity. Slopes are for the printed orientation under each equivalent plane or direction. The series takes at each sign the one that lowers the energy most, as if the defect could turn. Each charge is oriented and turned by itself, so the difference of two charges' printed slopes needn't be a level's. The values hold only for the printed form and its copies under the host's symmetry. Any form on an unlike site or along an unlike bond (basal instead of along c, or the reverse) wasn't strained, though it can lie close in energy and have slopes of the other sign.", "notes": [], "host_crystal": {"space_group": "P6_3mc", "a_b_c_Å": {"HSE06": [3.073, 3.073, 10.056], "DD-r²SCAN": [3.069, 3.069, 10.048], "r²SCAN": [3.078, 3.078, 10.077]}, "volume_per_atom_Å3": {"HSE06": 10.28, "DD-r²SCAN": 10.25, "r²SCAN": 10.33}, "bulk_modulus_GPa": {"HSE06": 233, "DD-r²SCAN": 235, "r²SCAN": 227}, "elastic_constants_in_HSE06_GPa": {"C11": 528, "C12": 115, "C13": 58, "C33": 577, "C44": 171, "C66": 207}, "band_gap_eV": {"HSE06": 3.15, "DD-r²SCAN": 3.51, "r²SCAN": 2.61}, "gap_under_pressure_meV_per_GPa": {"HSE06": 2.4, "DD-r²SCAN": 3.0, "r²SCAN": 2.2, "G₀W₀": 4.4}, "dipole_to_add_per_unit_charge_for_the_conduction_band_in_HSE06_eV": [-2.6, -2.6, 6.7, 0.0, 0.0, 0.0]}, "states": [{"charge": 1, "net_spin_μB": 0, "structure_in_HSE06": {"point_group_within_0.1_Å": "3m", "in_words": "One Ti has 3 C at 1.97 Å, 1 C at 2.29 Å, 1 P at 2.39 Å and 3 Si at 2.63 Å, and lies 0.73 Å from a site of Si, which in the perfect crystal has 4 neighbours at a mean 1.88 Å. One P has 3 Si at 2.16 Å and 1 Ti at 2.39 Å, and lies 0.22 Å from a site of C, which in the perfect crystal has 4 neighbours at a mean 1.88 Å.", "nearest_atoms_Å": ["Ti 0.00 0.00 -1.20", "P 0.00 0.00 1.20", "C 0.00 -1.97 -1.15", "C 1.71 0.98 -1.15", "C -1.71 0.98 -1.15", "Si -1.71 -0.98 2.09", "Si 0.00 1.97 2.09", "Si 1.71 -0.98 2.09", "C 0.00 0.00 -3.49", "Si 0.00 -1.90 -3.02", "Si 1.64 0.95 -3.02", "Si -1.64 0.95 -3.02"]}, "Bader_charges_and_volumes_in_HSE06": "Ti +1.79 e and 8.0 Å³; P -1.91 e and 21.5 Å³; the perfect host's C -2.87 e and 16.3 Å³; the perfect host's Si +2.87 e and 4.3 Å³", "elastic_dipole_eV": {"HSE06": [29.3, 29.3, 6.8, 0.0, 0.0, 0.0], "DD-r²SCAN": [30.1, 30.1, 7.1, 0.0, 0.0, 0.0], "r²SCAN": [29.7, 29.7, 6.8, 0.0, 0.0, 0.0]}, "relaxation_volume_Å3": {"HSE06": 15.0, "DD-r²SCAN": 15.2, "r²SCAN": 15.5}, "relaxation_volume_with_the_Fermi_level_at_the_conduction_band_Å3": {"HSE06": 15.4, "DD-r²SCAN": 15.7, "r²SCAN": 15.9}, "slopes_of_the_formation_energy": {"meV_per_%_of_biaxial_strain": {"(0 0 1)": {"HSE06": -573, "DD-r²SCAN": -590, "r²SCAN": -581}}, "meV_per_%_of_strain_under_uniaxial_stress": {"[1 0 0], [1 1 0], [0 1 0]": {"HSE06": -227, "DD-r²SCAN": -235, "r²SCAN": -232}}}}, {"charge": 0, "net_spin_μB": 1, "structure_in_HSE06": {"point_group_within_0.04_Å": "m", "in_words": "One Ti has 3 C at 1.98 to 2.05 Å, 1 P at 2.35 Å, 1 C at 2.39 Å and 3 Si at 2.63 to 2.68 Å, and lies 0.66 Å from a site of Si, which in the perfect crystal has 4 neighbours at a mean 1.88 Å. One P has 3 Si at 2.15 to 2.16 Å and 1 Ti at 2.35 Å, and lies 0.19 Å from a site of C, which in the perfect crystal has 4 neighbours at a mean 1.88 Å. The largest moments, in μB, are 0.66 on Ti.", "nearest_atoms_Å": ["Ti -0.02 0.01 -1.18", "P 0.02 -0.01 1.18", "C -1.73 1.00 -1.21", "C 0.04 -2.03 -1.22", "C 1.78 0.98 -1.22", "Si -1.68 -1.00 2.05", "Si 0.03 1.95 2.05", "Si 1.73 -1.00 2.04", "C 0.04 -0.02 -3.57", "Si -1.60 0.92 -3.07", "Si 0.03 -1.90 -3.05", "Si 1.66 0.92 -3.05"]}, "Bader_charges_and_volumes_in_HSE06": "Ti +1.63 e and 8.6 Å³; P -1.96 e and 21.5 Å³", "elastic_dipole_eV": {"HSE06": [30.0, 29.0, 13.6, 0.2, -0.4, -0.8], "DD-r²SCAN": [30.8, 29.8, 14.0, 0.2, -0.4, -0.8], "r²SCAN": [30.1, 28.2, 13.2, 0.5, 0.0, 0.0]}, "relaxation_volume_Å3": {"HSE06": 16.6, "DD-r²SCAN": 16.9, "r²SCAN": 16.8}, "slopes_of_the_formation_energy": {"meV_per_%_of_biaxial_strain": {"(0 0 1)": {"HSE06": -562, "DD-r²SCAN": -581, "r²SCAN": -559}}, "meV_per_%_of_strain_under_uniaxial_stress": {"[1 0 0], [0 1 0]": {"HSE06": -228, "DD-r²SCAN": -237, "r²SCAN": -226}, "[1 1 0]": {"HSE06": -211, "DD-r²SCAN": -220, "r²SCAN": -218}}}}], "levels": [{"transition": "(+1/0)", "above_the_valence_band_eV": {"HSE06": 2.37, "DD-r²SCAN": 2.51, "r²SCAN": 2.06}, "growth_of_its_distance_from_the_valence_band_meV_per_GPa": {"HSE06": 10, "DD-r²SCAN": 10, "r²SCAN": 8}, "growth_of_its_distance_from_the_conduction_band_meV_per_GPa": {"HSE06": -8, "DD-r²SCAN": -7, "r²SCAN": -6}}], "agreement_of_the_methods": "Each of the defect's volumes and slopes has 3 methods. Of the 10 that aren't close to zero, they agree on every sign, and their range is a median 4% of the largest size. They agree on the order of the charges' volumes.", "series_in_HSE06": {"hydrostatic_pressure": {"volume_change_%": [-1.5, 0.0, 1.5], "pressure_GPa": [3.6, 0.0, -3.38], "band_gap_eV": [3.154, 3.146, 3.137], "charge_+1": {"change_in_formation_energy_meV": [331, 0, -322], "the_same_at_the_conduction_band_meV": [339, 0, -331], "mean_distance_from_Ti_to_its_3_nearest_C_Å": [1.962, 1.971, 1.98], "mean_distance_from_P_to_its_3_nearest_Si_Å": [2.154, 2.163, 2.172]}, "charge_0": {"change_in_formation_energy_meV": [366, 0, -358], "mean_distance_from_Ti_to_its_3_nearest_C_Å": [2.012, 2.022, 2.032], "mean_distance_from_P_to_its_3_nearest_Si_Å": [2.143, 2.151, 2.16]}, "(+1/0)_above_the_valence_band_eV": [2.408, 2.373, 2.336]}, "biaxial_strain_on_(0 0 1)": {"strain_%": [-2.0, -1.0, 0.0, 1.0, 2.0], "stress_GPa": [-13.71, -6.58, 0.0, 6.06, 11.62], "volume_change_per_unit_strain": 1.8, "band_gap_eV": [2.986, 3.073, 3.146, 3.145, 3.042], "rise_of_the_valence_top_beyond_its_mean_slope_meV": [14, 3, 0, 62, 158], "charge_+1": {"change_in_formation_energy_meV": [1192, 585, 0, -502, -954], "the_same_at_the_conduction_band_meV": [1032, 512, 0, -503, -1058], "mean_distance_from_Ti_to_its_3_nearest_C_Å": [1.938, 1.954, 1.971, 1.988, 2.005], "mean_distance_from_P_to_its_3_nearest_Si_Å": [2.137, 2.15, 2.163, 2.177, 2.191]}, "charge_0": {"change_in_formation_energy_meV": [1144, 568, 0, -557, -1101], "mean_distance_from_Ti_to_its_3_nearest_C_Å": [1.985, 2.003, 2.022, 2.041, 2.061], "mean_distance_from_P_to_its_3_nearest_Si_Å": [2.126, 2.138, 2.151, 2.164, 2.178]}, "(+1/0)_above_the_valence_band_eV": [2.325, 2.356, 2.373, 2.318, 2.226]}, "uniaxial_stress_along_[1 0 0]_unless_another_is_named": {"strain_%": [-1.0, 0.0, 1.0], "stress_GPa": [-5.12, 0.0, 4.87], "volume_change_per_unit_strain": 0.71, "band_gap_eV": [3.04, 3.146, 3.068], "rise_of_the_valence_top_beyond_its_mean_slope_meV": [55, 0, 50], "charge_+1": {"change_in_formation_energy_meV": [279, 0, -180], "the_same_at_the_conduction_band_meV": [173, 0, -258], "mean_distance_from_Ti_to_its_3_nearest_C_Å": [1.965, 1.971, 1.978], "mean_distance_from_P_to_its_3_nearest_Si_Å": [2.158, 2.163, 2.168]}, "charge_0": {"direction": ["[1 1 0]", null, "[1 0 0]"], "change_in_formation_energy_meV": [206, 0, -237], "mean_distance_from_Ti_to_its_3_nearest_C_Å": [2.014, 2.022, 2.029], "mean_distance_from_P_to_its_3_nearest_Si_Å": [2.146, 2.151, 2.156]}, "(+1/0)_above_the_valence_band_eV": [2.301, 2.373, 2.315]}}, "run_times": ["HSE06 relaxation and search for lower states of the perfect supercell, in the DFT code (400 atoms): 36 s on one H200.", "HSE06 relaxation and search for lower states, in the DFT code, 2 runs (400 atoms): 39 to 50 s each on one H100.", "HSE06 relaxations and searches for lower states under strain of the perfect supercell, in the DFT code, 3 runs (400 atoms): 63 to 113 s each on one H200.", "HSE06 relaxations and searches for lower states under strain, in the DFT code, 2 runs (400 atoms): 285 to 398 s each on one H100.", "HSE06 relaxations and searches for lower states under strain of the perfect supercell, in the DFT code (400 atoms): 61 s on one H100.", "DD-r²SCAN relaxation and search for lower states of the perfect supercell, in the DFT code (400 atoms): 45 s on one H100.", "DD-r²SCAN relaxation and search for lower states, in the DFT code, 2 runs (400 atoms): 51 to 82 s each on one H100.", "r²SCAN relaxation and search for lower states of the perfect supercell, in the DFT code (400 atoms): 122 s on 16 vCPUs (AMD EPYC).", "r²SCAN relaxation and search for lower states, in the DFT code, 2 runs (400 atoms): 271 to 1,053 s each on 16 vCPUs (AMD EPYC 9755, Intel Xeon 6975P-C)."]}